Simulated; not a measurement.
{"material": "Fm-3m TbAs(100) on R-3 La₄Ti₃O₁₂(0001)", "family": "metals on semiconductors and insulators", "design": {"substrate": "La4Ti3O12", "film": "TbAs", "fit": 1}, "method": "One abrupt interface between two stoichiometric slabs in vacuum, at 0 K, with the film strained to the substrate. Indices are on the axes of each space group's standard setting. Each crystal was relaxed beforehand in r²SCAN+rVV10 in VASP. The learned potential PET-MAD ranked its faces and endings, and with D3 chose the arrangement, and but for magnetic metals and some other magnets set the film's thinning and inner displacements and each slab's far face, which DFT holds as they are. r²SCAN+rVV10 in our DFT code (PAW, 480 eV, dipole correction) relaxed up to 6 Å on each side of the interface, and the same atoms of each slab alone, for up to three pairs of endings. The values are those of the pair with the highest work of separation less the cost of its two cuts, which is the potential's less what the bare slabs gain in DFT. Band edges are those of the unstrained bulk crystals in HSE06, plus any spin–orbit shift from r²SCAN in VASP, lined up by the atoms' potentials in each slab's middle, and followed to the interface along any field there.", "check_against_measurements": {"summary": "The barriers were compared with published measurements on 249 pairs, whatever face was measured and with a pair's two barriers related by its measured gap, and were 0.45 eV off for electrons and 0.53 for holes (root mean square), with the largest misses on wide gaps. Their differences between two substrates under one metal beat predicting none, though for electrons only narrowly without the gaps of over 5 eV, but those between two metals on one substrate didn't: they were 0.44 eV off against 0.38, though 70% of those measured at 0.2 eV or more had the right sign. The works were compared with those of 62 pairs, mostly from liquid drops on ceramics or glass and then raised by 28% (the median by which the solid metals' calculated surface energies exceed their liquids' measured surface tensions), and were 0.76 J/m² too high on average, most of all on nitrides, SiC and diamond, and their differences were worse than predicting none (1.04 against 0.54 J/m²). The dipole is unchecked. Where two metals' barriers were calculated to differ by 0.65 eV or more, the measured difference was typically a third of that, so a ranking of metals is the calculation's, and may not hold in real contacts. The 25 electron barriers that were calculated at 0.6 eV or less, with 1.5 eV or more for holes, were 0.5 eV too low on average. About a fifth of the library was added after this comparison: most of its magnets, ordered alloys and semimetals, every crystal of over 24 atoms, and those with Pr, Nd or a noble gas. Eleven electron barriers with those metals, seven of them Cr's, were then 0.77 eV off, or 0.43 without Cr on BN, which was 2.2 eV too low. Three more were stopped unfinished.", "properties": {"electron barrier": {"bar": "missed, with an error in a change of substrate of 0.63 eV, against a bar of 0.40 and 1.31 for predicting no change", "least_change_taken_as_resolved": "0.65 eV"}, "hole barrier": {"bar": "missed, with an error in a change of substrate of 0.80 eV, against a bar of 0.40 and 1.71 for predicting no change", "least_change_taken_as_resolved": "0.8 eV"}}, "failed": {"a barrier's change between two metals on one substrate": "an error of 0.44 eV, against a bar of 0.40 and 0.38 for predicting no change", "work of separation": "an error in a change of 1.04 J/m², against a bar of 0.45 and 0.54 for predicting no change"}}, "known_limit": "Against measurements of liquid metals on crystals with a gap, this method's works of separation did worse than predicting no change. They are those of ideal, clean faces, and can be many times the measured ones, above all on diamond, SiC and nitrides. Where our DFT code holds a lanthanide's 4f shell in the core, it uses pslibrary's PAW files with an added f projector. That projector was set by agreement with VASP, so a repeat in VASP isn't wholly independent. Our DFT code often warns that a k-mesh, which is shifted off Γ, lacks the crystal's symmetry. For 107 bulk crystals with that warning, the HSE06 gaps were within 0.1 eV of VASP's. Its effect on the slabs is untested.", "warnings": ["The 4f electrons of Tb are held in the core, as for a trivalent atom, by pslibrary's PAW files with an added f projector that was set by agreement with VASP.", "Nothing tests how far the two crystals would react in time, or whether this interface could be grown. Other faces, endings or oxygen contents can give very different values."], "caution": "Some of these results are doubtful; see the notes after them.", "substrate": {"formula": "La4Ti3O12", "space_group": "R-3", "lattice_lengths_A": [5.55, 5.55, 26.082], "face": "(0001)", "cells_in_the_ending": 1, "outer_planes_before_relaxing": "La, O₃ at 0.3 Å, Ti at 1.1 Å, LaO₃ at 2.4 Å", "on_the_relaxed_bare_face": "each element's outermost atom lies at a depth of 0.0 Å for La, 0.0 Å for O and 0.8 Å for Ti", "hse06_gap_eV": 4.5, "r2scan_rvv10_gap_without_spin_orbit_coupling_eV": 3.38, "spin_orbit_coupling_included": true, "bare_ionisation_energy_eV": 6.14, "bare_electron_affinity_eV": 1.64}, "film": {"formula": "TbAs", "space_group": "Fm-3m", "lattice_lengths_A": [5.824, 5.824, 5.824], "face": "(100)", "cells_in_the_ending": 1, "outer_planes_before_relaxing": "TbAs, TbAs at 2.9 Å", "on_the_relaxed_bare_face": "each element's outermost atom lies at a depth of 0.0 Å for As and 0.2 Å for Tb", "note": "The lattice lengths are the unstrained crystal's, and the bare levels the strained film's.", "bare_work_function_eV": 3.97}, "fit": "5 cells of TbAs(100) on 3 of La₄Ti₃O₁₂(0001), with [001] along [1-210], in 80.0 Å² and 211 atoms; the film is strained by −1.0% and −4.7% in the plane and +0.9% along its normal", "values": {"electron_barrier_eV": 0.49, "hole_barrier_eV": 4.01, "work_of_separation_J_per_m2": 0.82, "shortest_distance_across_A": 2.4, "interface_dipole_eV": 1.84}, "standard_errors": {"electron_barrier_eV": 0.2, "hole_barrier_eV": 0.2, "interface_dipole_eV": 0.2}, "definitions": {"electron_barrier_eV": "The substrate's conduction edge less the Fermi level.", "hole_barrier_eV": "The Fermi level less the substrate's valence edge.", "work_of_separation_J_per_m2": "The energy to part the interface into two relaxed slabs, with the film still strained.", "shortest_distance_across_A": "The shortest distance between an atom of the substrate and one of the film.", "interface_dipole_eV": "How far joining raises the film's levels against the substrate's, from where a common vacuum level puts them.", "standard_errors": "Rough allowances for tied endings, a field in a slab, charge in r²SCAN's bands or a semimetal's gap on the k-mesh. They aren't statistical, and leave out the method's own error."}, "search": ["the learned potential PET-MAD, with D3's dispersion, relaxed 32 placings, and has a work of separation of 0.94 J/m² for this one", "La₄Ti₃O₁₂ ends, before relaxing and in one cell of its face, in La, O₃ at 0.3 Å, Ti at 1.1 Å, LaO₃ at 2.4 Å", "TbAs ends, before relaxing and in one cell of its face, in TbAs, TbAs at 2.9 Å", "the potential has no spin, and was given Y in place of Tb"], "other_endings": [], "bonding": "shortest distance across 2.40 Å (Tb–O, the film's atom first); contacts within 1.17 times their covalent radii and 0.7 Å of both atoms' shortest: Tb–O 6.2 per nm² at 2.40–2.55 Å, As–La 5.0 per nm² at 2.95–3.47 Å, Tb–La 2.5 per nm² at 3.35–3.65 Å", "structure": {"cell_A": [[5.55, 0.0, 0.0], [-2.775, 14.418, 0.0], [0.0, 0.0, 50.4]], "symbols": "La O O O Ti La O O O Ti O O O La Ti O O O La La O O O Ti La O O O Ti O O O La Ti O O O La La O O O Ti La O O O Ti O O O La Ti O O O La La O O O Ti La O O O Ti O O O La Ti O O O La La O O O Ti La O O O Ti O O O La Ti O O O La La O O O Ti La O O O Ti O O O La Ti O O O La La O O O Ti La O O O Ti O O O La Ti O O O La La O O O Ti La O O O Ti O O O La Ti O O O La La O O O Ti La O O O Ti O O O La Ti O O O La Tb As Tb As Tb As Tb As Tb As Tb As Tb As Tb As Tb As Tb As Tb As Tb As Tb As Tb As Tb As Tb As Tb As Tb As Tb As Tb As", "substrate_atoms": 171, "positions_from_the_learned_potential_A": [[-0.0, 3.21, 7.32], [3.93, 0.42, 7.35], [1.17, 1.2, 7.35], [3.22, 3.19, 7.35], [2.77, 1.6, 8.13], [2.77, 4.81, 9.25], [1.53, 2.73, 9.46], [4.36, 2.11, 9.47], [-0.36, 4.77, 9.46], [0.0, 3.2, 10.6], [4.01, 3.71, 11.65], [1.22, 4.29, 11.64], [0.34, 1.61, 11.65], [2.77, 1.6, 11.75], [2.77, 4.81, 12.93], [4.31, 1.14, 13.75], [1.6, 0.5, 13.75], [2.41, 3.17, 13.75], [0.0, 3.2, 14.05], [2.77, 1.6, 15.75], [4.01, 3.67, 16.05], [1.17, 4.3, 16.05], [0.37, 1.64, 16.05], [0.0, 0.0, 16.87], [-0.0, 3.2, 18.05], [4.32, 1.08, 18.17], [1.55, 0.52, 18.17], [2.45, 3.2, 18.17], [2.77, 1.6, 19.25], [1.23, 2.12, 20.33], [4.0, 2.68, 20.33], [3.1, 0.0, 20.33], [0.0, 0.0, 20.44], [-0.0, 3.2, 21.63], [4.31, 4.34, 22.44], [1.6, 3.71, 22.44], [5.18, 1.57, 22.44], [2.77, 1.6, 22.74], [2.77, 4.81, 24.44], [1.24, 2.07, 24.75], [3.95, 2.7, 24.75], [3.14, 0.04, 24.75], [0.0, 3.2, 25.56], [2.76, 1.56, 26.66], [4.28, 4.33, 26.86], [1.51, 3.76, 26.92], [5.16, 1.68, 26.91], [-2.72, 14.39, 27.94], [4.28, 0.67, 29.4], [1.45, 1.06, 28.71], [3.11, 3.24, 29.11], [-0.02, 3.16, 28.91], [2.55, 1.61, 30.34], [1.1, 2.57, 30.87], [3.64, 2.26, 31.76], [-0.21, 5.03, 31.65], [5.31, 0.37, 31.53], [2.77, 8.02, 7.32], [1.16, 5.23, 7.35], [3.95, 6.0, 7.35], [0.45, 8.0, 7.35], [-0.0, 6.41, 8.13], [-0.0, 9.61, 9.25], [-1.24, 7.53, 9.46], [1.59, 6.92, 9.47], [2.42, 9.57, 9.46], [2.78, 8.01, 10.6], [1.23, 8.52, 11.65], [-1.56, 9.1, 11.64], [3.11, 6.42, 11.65], [0.0, 6.41, 11.75], [-0.0, 9.61, 12.93], [1.54, 5.94, 13.75], [4.38, 5.31, 13.75], [-0.37, 7.97, 13.75], [2.77, 8.01, 14.05], [-0.0, 6.41, 15.75], [1.24, 8.48, 16.05], [-1.6, 9.11, 16.05], [3.14, 6.44, 16.05], [2.77, 4.81, 16.87], [2.77, 8.01, 18.05], [1.55, 5.89, 18.17], [4.32, 5.33, 18.17], [-0.32, 8.01, 18.17], [-0.0, 6.41, 19.25], [4.0, 6.93, 20.33], [1.23, 7.49, 20.33], [0.32, 4.81, 20.33], [2.77, 4.81, 20.44], [2.77, 8.01, 21.63], [1.54, 9.15, 22.44], [-1.17, 8.51, 22.44], [2.41, 6.37, 22.44], [-0.0, 6.41, 22.74], [-0.0, 9.61, 24.44], [4.01, 6.87, 24.75], [1.17, 7.51, 24.75], [0.37, 4.84, 24.75], [2.77, 8.01, 25.56], [0.01, 6.43, 26.7], [1.59, 9.1, 26.89], [-1.16, 8.52, 26.82], [2.48, 6.45, 26.97], [2.77, 4.81, 27.96], [1.26, 5.28, 29.17], [4.02, 5.76, 29.21], [0.35, 8.03, 29.08], [2.8, 7.99, 29.16], [0.06, 6.4, 30.46], [-1.22, 7.58, 31.19], [1.66, 6.96, 31.23], [2.48, 9.63, 31.25], [2.8, 4.67, 31.21], [-0.0, 12.82, 7.32], [-1.62, 10.04, 7.35], [1.17, 10.81, 7.35], [-2.33, 12.81, 7.35], [2.77, 11.22, 8.13], [5.55, 0.0, 9.25], [1.53, 12.34, 9.46], [-1.19, 11.72, 9.47], [-0.36, 14.38, 9.46], [0.0, 12.82, 10.6], [-1.54, 13.33, 11.65], [1.22, 13.91, 11.64], [0.34, 11.23, 11.65], [2.77, 11.21, 11.75], [2.77, 14.42, 12.93], [-1.24, 10.75, 13.75], [1.6, 10.11, 13.75], [2.41, 12.78, 13.75], [-0.0, 12.82, 14.05], [2.77, 11.21, 15.75], [-1.54, 13.28, 16.05], [1.17, 13.92, 16.05], [0.37, 11.25, 16.05], [0.0, 9.61, 16.87], [-0.0, 12.82, 18.05], [-1.23, 10.69, 18.17], [1.55, 10.14, 18.17], [2.45, 12.81, 18.17], [2.77, 11.21, 19.25], [1.23, 11.74, 20.33], [-1.55, 12.29, 20.33], [3.1, 9.61, 20.33], [0.0, 9.61, 20.44], [-0.0, 12.82, 21.63], [-1.24, 13.95, 22.44], [1.6, 13.32, 22.44], [-0.37, 11.18, 22.44], [2.77, 11.21, 22.74], [-2.77, 14.42, 24.44], [1.24, 11.68, 24.75], [-1.6, 12.31, 24.75], [3.14, 9.65, 24.75], [0.0, 12.82, 25.56], [2.78, 11.25, 26.74], [-1.43, 13.93, 26.65], [1.35, 13.46, 27.01], [-0.31, 11.22, 26.86], [0.01, 9.64, 27.91], [-1.54, 10.06, 28.99], [1.19, 10.68, 29.11], [-2.37, 12.76, 28.87], [0.07, 12.89, 29.3], [2.85, 11.3, 30.37], [1.75, 12.53, 31.09], [-1.05, 11.63, 31.04], [2.07, 0.03, 31.06], [0.06, 9.61, 31.12], [0.4, 8.07, 42.92], [3.17, 8.07, 43.08], [3.17, 8.07, 40.11], [0.4, 8.07, 40.08], [0.38, 8.05, 37.05], [0.35, 5.2, 37.07], [2.92, 8.12, 33.0], [0.22, 8.18, 34.09], [0.4, 13.84, 42.92], [-2.38, 13.84, 43.08], [-2.37, 13.84, 40.11], [0.4, 13.84, 40.08], [0.46, 13.88, 37.2], [0.42, 10.96, 37.26], [-2.25, 13.72, 34.62], [0.54, 13.83, 34.26], [3.17, 10.96, 42.92], [0.4, 10.96, 43.08], [0.4, 10.95, 40.11], [3.17, 10.95, 40.08], [3.19, 10.86, 37.18], [3.15, 8.05, 37.23], [0.44, 10.99, 34.49], [3.21, 10.91, 34.29], [3.17, 5.19, 42.92], [0.4, 5.19, 43.08], [0.4, 5.19, 40.11], [3.17, 5.19, 40.08], [3.12, 5.22, 37.08], [3.18, 2.33, 37.16], [0.18, 5.23, 33.92], [2.97, 5.22, 34.14], [0.4, 2.3, 42.92], [3.17, 2.3, 43.08], [3.17, 2.3, 40.11], [0.4, 2.3, 40.08], [0.41, 2.35, 37.12], [-2.32, 13.83, 37.32], [3.22, 2.24, 34.08], [0.44, 2.2, 34.23]], "relaxed_positions_A": [[0.0, 3.21, 7.32], [3.93, 0.42, 7.35], [1.17, 1.2, 7.35], [3.22, 3.19, 7.35], [2.77, 1.6, 8.13], [2.77, 4.81, 9.25], [1.53, 2.73, 9.46], [4.36, 2.11, 9.47], [-0.36, 4.77, 9.46], [0.0, 3.2, 10.6], [4.01, 3.71, 11.65], [1.22, 4.29, 11.64], [0.34, 1.61, 11.65], [2.77, 1.6, 11.75], [2.77, 4.81, 12.93], [4.31, 1.14, 13.75], [1.6, 0.5, 13.75], [2.41, 3.17, 13.75], [0.0, 3.2, 14.05], [2.77, 1.6, 15.75], [4.01, 3.67, 16.05], [1.17, 4.3, 16.05], [0.37, 1.64, 16.05], [0.0, 0.0, 16.87], [0.0, 3.2, 18.05], [4.32, 1.08, 18.17], [1.55, 0.52, 18.17], [2.45, 3.2, 18.17], [2.77, 1.6, 19.25], [1.23, 2.12, 20.33], [4.0, 2.68, 20.33], [3.1, 0.0, 20.33], [0.0, 0.0, 20.44], [0.0, 3.2, 21.63], [4.31, 4.34, 22.44], [1.6, 3.71, 22.44], [5.18, 1.57, 22.44], [2.77, 1.6, 22.74], [2.77, 4.81, 24.44], [1.24, 2.07, 24.75], [3.95, 2.7, 24.75], [3.14, 0.04, 24.75], [0.0, 3.2, 25.56], [2.76, 1.56, 26.69], [4.28, 4.33, 26.86], [1.52, 3.75, 26.9], [5.16, 1.67, 26.9], [-2.71, 14.39, 27.95], [4.28, 0.68, 29.39], [1.45, 1.05, 28.71], [3.11, 3.23, 29.1], [-0.02, 3.16, 28.94], [2.56, 1.61, 30.36], [1.1, 2.57, 30.87], [3.63, 2.26, 31.76], [-0.24, 5.02, 31.63], [5.31, 0.37, 31.57], [2.77, 8.02, 7.32], [1.16, 5.23, 7.35], [3.95, 6.0, 7.35], [0.45, 8.0, 7.35], [-0.0, 6.41, 8.13], [-0.0, 9.61, 9.25], [-1.24, 7.53, 9.46], [1.59, 6.92, 9.47], [2.42, 9.57, 9.46], [2.78, 8.01, 10.6], [1.23, 8.52, 11.65], [-1.56, 9.1, 11.64], [3.11, 6.42, 11.65], [0.0, 6.41, 11.75], [0.0, 9.61, 12.93], [1.54, 5.94, 13.75], [4.38, 5.31, 13.75], [-0.37, 7.97, 13.75], [2.77, 8.01, 14.05], [0.0, 6.41, 15.75], [1.24, 8.48, 16.05], [-1.6, 9.11, 16.05], [3.14, 6.44, 16.05], [2.77, 4.81, 16.87], [2.77, 8.01, 18.05], [1.55, 5.89, 18.17], [4.32, 5.33, 18.17], [-0.32, 8.01, 18.17], [0.0, 6.41, 19.25], [4.0, 6.93, 20.33], [1.23, 7.49, 20.33], [0.32, 4.81, 20.33], [2.77, 4.81, 20.44], [2.77, 8.01, 21.63], [1.54, 9.15, 22.44], [-1.17, 8.51, 22.44], [2.41, 6.37, 22.44], [0.0, 6.41, 22.74], [0.0, 9.61, 24.44], [4.01, 6.87, 24.75], [1.17, 7.51, 24.75], [0.37, 4.84, 24.75], [2.77, 8.01, 25.56], [0.01, 6.44, 26.76], [1.58, 9.1, 26.87], [-1.16, 8.52, 26.81], [2.48, 6.44, 26.95], [2.77, 4.81, 27.96], [1.23, 5.29, 29.12], [4.02, 5.77, 29.19], [0.33, 8.03, 29.05], [2.8, 7.99, 29.18], [0.05, 6.4, 30.47], [-1.22, 7.59, 31.18], [1.67, 6.96, 31.2], [2.48, 9.63, 31.23], [2.8, 4.67, 31.24], [0.0, 12.82, 7.32], [-1.62, 10.04, 7.35], [1.17, 10.81, 7.35], [-2.33, 12.81, 7.35], [2.77, 11.22, 8.13], [5.55, 0.0, 9.25], [1.53, 12.34, 9.46], [-1.19, 11.72, 9.47], [-0.36, 14.38, 9.46], [0.0, 12.82, 10.6], [-1.54, 13.33, 11.65], [1.22, 13.91, 11.64], [0.34, 11.23, 11.65], [2.77, 11.21, 11.75], [2.77, 14.42, 12.93], [-1.24, 10.75, 13.75], [1.6, 10.11, 13.75], [2.41, 12.78, 13.75], [0.0, 12.82, 14.05], [2.77, 11.21, 15.75], [-1.54, 13.28, 16.05], [1.17, 13.92, 16.05], [0.37, 11.25, 16.05], [0.0, 9.61, 16.87], [0.0, 12.82, 18.05], [-1.23, 10.69, 18.17], [1.55, 10.14, 18.17], [2.45, 12.81, 18.17], [2.77, 11.21, 19.25], [1.23, 11.74, 20.33], [-1.55, 12.29, 20.33], [3.1, 9.61, 20.33], [0.0, 9.61, 20.44], [0.0, 12.82, 21.63], [-1.24, 13.95, 22.44], [1.6, 13.32, 22.44], [-0.37, 11.18, 22.44], [2.77, 11.21, 22.74], [-2.77, 14.42, 24.44], [1.24, 11.68, 24.75], [-1.6, 12.31, 24.75], [3.14, 9.65, 24.75], [0.0, 12.82, 25.56], [2.78, 11.24, 26.78], [-1.43, 13.94, 26.64], [1.35, 13.46, 27.01], [-0.31, 11.22, 26.85], [0.0, 9.64, 27.92], [-1.57, 10.07, 28.95], [1.2, 10.69, 29.08], [-2.37, 12.76, 28.86], [0.08, 12.9, 29.3], [2.86, 11.29, 30.36], [1.76, 12.53, 31.08], [-1.04, 11.61, 31.01], [2.07, 0.02, 31.05], [0.08, 9.6, 31.18], [0.39, 8.07, 42.96], [3.17, 8.07, 43.13], [3.17, 8.07, 40.15], [0.4, 8.07, 40.12], [0.37, 8.04, 37.1], [0.35, 5.2, 37.07], [2.95, 8.12, 33.07], [0.23, 8.17, 34.08], [0.39, 13.84, 42.96], [-2.38, 13.84, 43.13], [-2.38, 13.84, 40.15], [0.4, 13.84, 40.12], [0.45, 13.88, 37.27], [0.41, 10.96, 37.28], [-2.25, 13.74, 34.67], [0.52, 13.82, 34.23], [3.17, 10.96, 42.96], [0.4, 10.96, 43.13], [0.4, 10.96, 40.15], [3.17, 10.96, 40.12], [3.19, 10.86, 37.24], [3.14, 8.05, 37.24], [0.44, 10.98, 34.54], [3.21, 10.94, 34.23], [3.17, 5.19, 42.96], [0.4, 5.19, 43.13], [0.4, 5.19, 40.15], [3.17, 5.19, 40.12], [3.12, 5.22, 37.13], [3.17, 2.33, 37.18], [0.17, 5.21, 33.98], [2.96, 5.23, 34.14], [0.39, 2.31, 42.96], [3.17, 2.31, 43.13], [3.17, 2.31, 40.15], [0.4, 2.31, 40.12], [0.4, 2.34, 37.17], [-2.33, 13.82, 37.34], [3.2, 2.24, 34.16], [0.43, 2.21, 34.22]], "largest_force_eV_per_A": 0.016}, "notes_on_the_results": {"warnings": ["The Fermi level has reached r²SCAN's own conduction band, whose carriers hold it back, so the barriers are less sure. The edges are read just behind the relaxed atoms.", "TbAs has few states at its Fermi level, which its faces, strain or doping can therefore move, and it's calculated without spin–orbit coupling.", "The joined cell has rearranged, moving an atom of Tb in TbAs by 1.2 Å, and another search could end elsewhere."]}, "run_times": ["structure search with the learned potential PET-MAD and D3 (211 atoms): 500 s on 16 vCPUs (AMD EPYC).", "r²SCAN+rVV10 potentials and edges of a bulk crystal in our DFT code (19 atoms): 8 s on 16 vCPUs (AMD EPYC).", "HSE06 band edges of a bulk crystal in our DFT code (19 atoms): 15 s on 60 vCPUs (AMD EPYC).", "r²SCAN+rVV10 relaxation of a slab in our DFT code, 3 runs (40 to 211 atoms): 37 to 1,478 s each on 16 vCPUs (Intel Xeon).", "r²SCAN+rVV10 single point of a slab in our DFT code, 2 runs (171 to 211 atoms): 255 to 711 s each on 60 vCPUs (Intel Xeon).", "r²SCAN+rVV10 single point of a slab in our DFT code (40 atoms): 106 s on 16 vCPUs (Intel Xeon)."]}